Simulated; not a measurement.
{"reaction": "TaBr5 + HN(CH3)2 → Ta(N(CH3)2)Br4 + HBr", "what": "Protolysis in the gas: the N(CH3)2 of HN(CH3)2 takes the place of Br on Ta, and that leaves with its H.", "about": "One reaction of two uncharged molecules in the gas. The first is a precursor for atomic layer or chemical vapour deposition, a fragment of one or the product of its earlier exchanges, and the other a co-reactant, etchant, by-product or radical that it may meet. Such reactions run where doses overlap, and are only analogues of those on a surface. The reaction was listed by rule, so the same pair may react faster in another way, and its molecules may never have been made. Each is taken as a monomer, though some, such as BH3 and many of Al's, dimerise. Formulas show which atoms are joined, and no multiple bonds.", "method": {"program": "PySCF 2.15.1, in Gaussian basis sets with density fitting. Elements beyond Kr have scalar-relativistic core potentials, and lighter ones no relativity.", "search": "The learned potential OrbMol-v2 searched each molecule's shapes, conformers and spins. It sought the path from random guesses with the bonds half made, and by drawing the free molecules together, and followed each saddle down on both sides. Isomers of one complex are taken to interconvert freely.", "structures": "The lowest few forms of each molecule and the lowest path's saddles were relaxed in ωB97X-D3(BJ), in def2-TZVP with def2-SVP on C and H. So were that path's intermediates, and the reactants' complex and the deepest one where the potential binds them by over 34 kJ/mol, in one whole spin. That functional also gave the harmonic vibrations (by finite differences), the dipoles, the Mayer bond orders and the Hirshfeld charges, whose free atoms are spherical, spin-restricted Hartree–Fock ones.", "energies": "Single points on those structures in def2-TZVPD, with no counterpoise correction. ωB97M-V is the main method, and each molecule has the spin that is lowest in it. Open shells are unrestricted, and so is a singlet saddle, pair's complex or molecule with a partly filled d shell, where ωB97X-D3(BJ) finds that lower. Those states were tested for stability only in that functional, from which the others start. The d⁰ molecules of Cr, Ru and Os were tested too, unless a doubt says otherwise, but are taken as open shells only where all four functionals prefer that by 8 kJ/mol or more, since exact exchange favours it. Other singlet molecules are restricted and untested. r²SCAN has no exact exchange, and usually puts barriers too low. Spin–orbit coupling is left out, but for the levels of free O, OH and halogen atoms, which are from separate first-order PBE0 runs in our DFT code.", "thermal_terms": "Ideal gases at 1 bar, of rigid rotors with unscaled harmonic vibrations, each in one conformer. The entropy of modes under about 100 cm⁻¹ is damped by Grimme's formula. All the methods share these terms.", "rates": "Transition-state theory from the free reactants over each saddle, with Eckart's tunnelling. That is in series with their meeting, as hard spheres 5 Å across, and with the products' parting, by detailed balance with such a meeting (or for a single product, with its falling apart at kT/h). They're forward rates, in the limit of high pressure, with any complex in a steady state. An error of 10 kJ/mol changes one eightfold at 300 °C. The shared entropies' error can be tenfold too, and isn't in the spread."}, "known_errors": ["Against measurements on small molecules, ωB97M-V missed three of our five marks. Its reaction enthalpies are off by 7 kJ/mol on average (8%) in 27 cases with no transition metal, which passed, and by 20 (24%) in 14 with one, which missed. Its 16 rates of abstraction are off threefold on average, which passed. Its 12 other rates are off twentyfold, and their changes between like cases by 106%, which missed. The worst are its only two of transition metals: Ti(NMe2)4 with NH3 is ten million times too slow, for no known reason, and Fe(CO)4 with H2, which changes spin, 20,000 times too fast. Its 20 activation energies are off by 7 kJ/mol (42%), which missed. In that order CCSD(T), which lacks that Ti case, is off by 6%, 16%, elevenfold, eightfold and 21%. Four more cases have no calculated rate. Nearly all the rates are of silanes and germanes, and none is of Mo, W, Ru, Rh or Ir, nor of an exchange between centres, a silylation, an addition to an oxo or a transfer of O.", "In 47 random cases with a rate, most of them small, a separate search from other random starts gave one over ten times higher in 1 (2%), by 300,000 times, and over ten times lower in 2.", "DFT refines only the potential's lowest saddle for a stage, unless that fails. "], "molecules": {"TaBr5": {"spin": "singlet", "reacting_bonds": ["Ta–Br 2.46 Å, order 1.15"], "charges_e": ["Ta +0.48"], "dipole_D": 0.01, "symmetry_number": 6}, "HN(CH3)2": {"spin": "singlet", "reacting_bonds": ["H–N 1.01 Å, order 0.98"], "dipole_D": 1.07, "symmetry_number": 1}, "Ta(N(CH3)2)Br4": {"spin": "singlet", "reacting_bonds": ["Ta–N 1.90 Å, order 1.37"], "charges_e": ["Ta +0.55"], "dipole_D": 4.64, "symmetry_number": 2}, "HBr": {"spin": "singlet", "reacting_bonds": ["H–Br 1.42 Å, order 0.99"], "dipole_D": 0.95, "symmetry_number": 1}}, "reaction_enthalpy_at_298_K_kJ_mol": {"ωB97M-V": -6.7, "PW6B95-D3(BJ)": 4.1, "PBE0-D3(BJ)": 2.6, "r²SCAN-D4": 2.8, "range": "10.8 kJ/mol, of values near zero", "signs": "differ"}, "of_which_zero_point_kJ_mol": -12.8, "reaction_entropy_at_298_K_J_mol_K": -6.5, "ωB97M-V_reaction_free_energy_at_1_bar_kJ_mol": {"100 °C": -4.1, "200 °C": -3.3, "300 °C": -2.7, "400 °C": -2.2}, "paths": [{"whole_spin": "singlet", "tries": 128, "path": "The lowest found. A lower one may exist.", "stages": [{"saddle_between": "the reactants' complex and the products' complex, by descents in DFT", "imaginary_mode_cm-1": "45i", "enthalpy_over_the_free_reactants_at_298_K_kJ_mol": {"ωB97M-V": 29.2, "PW6B95-D3(BJ)": 35.4, "PBE0-D3(BJ)": 26.8, "r²SCAN-D4": 25.3, "range": "10.1 kJ/mol, 35% of their mean size", "signs": "agree"}, "of_which_zero_point_kJ_mol": 2.2, "entropy_at_298_K_J_mol_K": -179.7, "parting": ["Ta–Br 3.88 Å, order 0.17", "H–N 1.10 Å, order 0.67"], "forming": ["Ta–N 2.19 Å, order 0.67", "H–Br 1.93 Å, order 0.49"], "charge_on_the_first_reactants_atoms_e": -0.15, "structure_Å": "Ta 0.00 0.00 0.00; Br -0.26 -1.42 -1.97; Br 1.64 -1.39 1.00; Br 0.72 1.82 -1.44; Br -2.29 -0.15 0.61; Br -0.49 -0.36 3.83; C -0.59 2.67 1.62; H -0.35 3.35 0.79; H -1.63 2.35 1.54; H -0.45 3.19 2.58; N 0.31 1.50 1.57; H 0.02 0.87 2.43; C 1.70 1.94 1.86; H 1.71 2.50 2.80; H 2.06 2.58 1.04; H 2.36 1.07 1.96"}], "lowest_complexes_found": [{"what": "the reactants' complex", "enthalpy_over_the_free_reactants_at_298_K_kJ_mol": {"ωB97M-V": -127.0, "PW6B95-D3(BJ)": -121.9, "PBE0-D3(BJ)": -118.7, "r²SCAN-D4": -113.0, "range": "14.0 kJ/mol, 12% of their mean size", "signs": "agree"}, "entropy_at_298_K_J_mol_K": -178.3, "parting": ["Ta–Br 2.49 Å, order 1.09", "H–N 1.02 Å, order 0.94"], "forming": ["Ta–N 2.37 Å, order 0.41", "H–Br 2.81 Å, order 0.00"], "charge_on_the_first_reactants_atoms_e": -0.21}]}], "rates": {"°C": [100, 200, 300, 400], "log10_rate_constant_cm3_per_molecule_and_s": {"ωB97M-V": [-20.0, -19.0, -18.4, -17.9], "PW6B95-D3(BJ)": [-20.8, -19.7, -18.9, -18.3], "PBE0-D3(BJ)": [-19.6, -18.7, -18.1, -17.7], "r²SCAN-D4": [-19.4, -18.6, -18.0, -17.6], "range": [1.4, 1.1, 0.9, 0.7]}, "ωB97M-V_log10_chance_per_collision": [-10.5, -9.6, -9.0, -8.5], "ωB97M-V_limited_at_300_°C_by": "a saddle", "ωB97M-V_tunnelling_factor_at_the_highest_saddle": [1.0, 1.0, 1.0, 1.0]}, "doubts": ["Some of these results are doubtful; see the notes after them."], "notes_on_the_results": {"doubts": ["On the potential the singlet saddle's descent towards the products stops in a strained form, about 23 kJ/mol over them. The way between the two wasn't sought, so the barrier may be higher."]}, "run_times": ["search over shapes, conformers and spins, with the learned potential OrbMol-v2, 4 runs (2 to 14 atoms): 14 to 55 s each on 4 vCPUs (AMD EPYC).", "ωB97X-D3(BJ) relaxations and vibrations, and single points in four functionals, in PySCF (6 atoms): 1,615 s on 8 vCPUs (AMD EPYC).", "ωB97X-D3(BJ) relaxations and vibrations, and single points in four functionals, in PySCF, 2 runs (2 to 10 atoms): 10 to 95 s each on 4 vCPUs (AMD EPYC).", "ωB97X-D3(BJ) relaxations and vibrations, and single points in four functionals, in PySCF (14 atoms): 1,961 s on 16 vCPUs (AMD EPYC).", "search for a reaction's path, with the learned potential OrbMol-v2, 2 runs (16 atoms): 402 to 452 s each on 16 vCPUs (AMD EPYC).", "ωB97X-D3(BJ) saddle search and vibrations, and single points in four functionals, in PySCF (16 atoms): 6,550 s on 16 vCPUs (AMD EPYC).", "ωB97X-D3(BJ) relaxation of a complex, its vibrations, and single points in four functionals, in PySCF (16 atoms): 3,042 s on 16 vCPUs (AMD EPYC)."]}